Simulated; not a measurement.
{"formula": "Rb4LiAg3F12", "space_group": "Im-3m", "property": "orbital make-up of the electronic states", "method": {"name": "r²SCAN, with Löwdin's projections of the states", "program": "our DFT code", "known_error": "In our tests on 61 crystals, our DFT code and VASP agreed within 0.05 eV on a centre and 1 point on a share nine times in ten, but another choice of orbitals often changes a share by 10 to 60% of itself, and typically moves a centre by 0.1 eV, or by 0.3 for an early metal's d and 0.7 for a metal's p."}, "notes": ["Our DFT code projects the states on free atoms' orbitals, made orthogonal by Löwdin's method, and our own script averages over energy, so counts and shares are approximate.", "A shell's centre is the mean energy of the middle 80% of its filled states, over all its element's atoms, and its marks are the means around their 10% and 90% points. Its count includes its share of the bonds, so a formally empty shell has one too.", "What a shell has below the lowest energy that is counted, as in the 2s bands of N, O and F, is left out, so its count can be short.", "Energies are from the valence-band top, and states are counted down to −12 eV, or −17 for Rb 4p. A shell may have gaps between its marks, so its centre is a mean and needn't be a level. Weight in a distant band can pull a mark far out, and the centre too.", "The shares of the highest filled and the lowest empty state are means over any states that are degenerate with them. Those within 0.3 eV can differ, since a flatter band nearby can outweigh that state.", "The rest of the states lies in shells that aren't named, such as most elements' outer s, or in no orbital, as between the atoms. Most metals' empty p shells aren't projected on, so their neighbours' counts and shares take in part of that weight.", "These states are calculated without spin–orbit coupling, which would split Rb 4p.", "The remaining notes are on the crystal's structure and ground state.", "r²SCAN can choose the wrong magnetic order, or give one to a crystal that really has none."], "caution": "The crystal's structure or ground state is in some doubt; see the notes after the results.", "structure": {"cell": {"a": 8.584}, "sites": [["Rb", "8c", 0.25, 0.25, 0.25], ["Li", "2a", 0, 0, 0], ["Ag", "6b", 0, 0.5, 0.5], ["F", "12d", 0.25, 0, 0.5], ["F", "12e", 0.254, 0, 0]], "relaxed_in": "r²SCAN", "starting_structure": "a guess, made by putting other elements into another crystal's structure, and relaxing or resizing it with learned potentials"}, "values": {"filled_shells": {"Rb 4p": {"electrons_per_atom": 6.0, "centre_eV": -8.83, "lower_mark_eV": -9.0, "upper_mark_eV": -8.6}, "Ag 4d": {"electrons_per_atom": 9.2, "centre_eV": -3.45, "lower_mark_eV": -5.7, "upper_mark_eV": -1.3}, "F 2p": {"electrons_per_atom": 5.7, "centre_eV": -3.31, "lower_mark_eV": -5.4, "upper_mark_eV": -1.9}}, "shares_within_0.3_eV_of_the_valence_band_top_percent": {"Ag 4d": 49, "F 2p": 49, "the rest": 2}, "shares_within_0.3_eV_of_the_conduction_band_bottom_percent": {"Ag 4d": 54, "F 2p": 43, "the rest": 3}, "shares_of_the_highest_filled_state_percent": {"F 2p": 52, "Ag 4d": 47, "the rest": 1}, "shares_of_the_lowest_empty_state_percent": {"Ag 4d": 55, "F 2p": 42, "the rest": 3}}, "ground_state": {"method": "r²SCAN", "program": "our DFT code", "energy_above_hull_meV_per_atom": 1, "magnetic_order": "antiferromagnetic"}, "notes_on_the_results": {"notes": ["The highest energy at which Rb 4p holds most of the states is −8.58 eV, and the next band begins 1.45 eV above that.", "The remaining notes are on the crystal's structure and ground state.", "In its magnetic order, a distortion strains the crystal by up to 2.7% and shifts atoms by up to 0.07 Å, which is averaged out in the structure that is given.", "Without a U, the gap in r²SCAN of a compound with moments on an open d shell can be several times too narrow."]}, "run_times": {"this_property": ["Our DFT code, r²SCAN single point with density of states (40 atoms, 4×4×4 k-mesh, 7×7×7 k-mesh for the density of states, spin-polarised): 2.5 min on 16 vCPUs (Intel Xeon)."]}}